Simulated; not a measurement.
{"material": "P4₂/mnm CrO₂(100) on P2₁/c ZrO₂(110)", "family": "metals on semiconductors and insulators", "design": {"substrate": "ZrO2", "film": "CrO2", "fit": 1}, "method": "One abrupt interface between two stoichiometric slabs in vacuum, at 0 K, with the film strained to the substrate. Indices are on the axes of each space group's standard setting. Each crystal was relaxed beforehand in r²SCAN+rVV10 in VASP. The learned potential PET-MAD ranked its faces and endings, and with D3 chose the arrangement, and but for magnetic metals and some other magnets set the film's thinning and inner displacements and each slab's far face, which DFT holds as they are. r²SCAN+rVV10 in our DFT code (PAW, 480 eV, dipole correction) relaxed up to 6 Å on each side of the interface, and the same atoms of each slab alone, for up to three pairs of endings. The values are those of the pair with the highest work of separation less the cost of its two cuts, which is the potential's less what the bare slabs gain in DFT. Band edges are those of the unstrained bulk crystals in HSE06, plus any spin–orbit shift from r²SCAN in VASP, lined up by the atoms' potentials in each slab's middle, and followed to the interface along any field there.", "check_against_measurements": {"summary": "The barriers were compared with published measurements on 249 pairs, whatever face was measured and with a pair's two barriers related by its measured gap, and were 0.45 eV off for electrons and 0.53 for holes (root mean square), with the largest misses on wide gaps. Their differences between two substrates under one metal beat predicting none, though for electrons only narrowly without the gaps of over 5 eV, but those between two metals on one substrate didn't: they were 0.44 eV off against 0.38, though 70% of those measured at 0.2 eV or more had the right sign. The works were compared with those of 62 pairs, mostly from liquid drops on ceramics or glass and then raised by 28% (the median by which the solid metals' calculated surface energies exceed their liquids' measured surface tensions), and were 0.76 J/m² too high on average, most of all on nitrides, SiC and diamond, and their differences were worse than predicting none (1.04 against 0.54 J/m²). The dipole is unchecked. Where two metals' barriers were calculated to differ by 0.65 eV or more, the measured difference was typically a third of that, so a ranking of metals is the calculation's, and may not hold in real contacts. The 25 electron barriers that were calculated at 0.6 eV or less, with 1.5 eV or more for holes, were 0.5 eV too low on average. About a fifth of the library was added after this comparison: most of its magnets, ordered alloys and semimetals, every crystal of over 24 atoms, and those with Pr, Nd or a noble gas. Eleven electron barriers with those metals, seven of them Cr's, were then 0.77 eV off, or 0.43 without Cr on BN, which was 2.2 eV too low. Three more were stopped unfinished.", "properties": {"electron barrier": {"bar": "missed, with an error in a change of substrate of 0.63 eV, against a bar of 0.40 and 1.31 for predicting no change", "least_change_taken_as_resolved": "0.65 eV"}, "hole barrier": {"bar": "missed, with an error in a change of substrate of 0.80 eV, against a bar of 0.40 and 1.71 for predicting no change", "least_change_taken_as_resolved": "0.8 eV"}}, "failed": {"a barrier's change between two metals on one substrate": "an error of 0.44 eV, against a bar of 0.40 and 0.38 for predicting no change", "work of separation": "an error in a change of 1.04 J/m², against a bar of 0.45 and 0.54 for predicting no change"}}, "known_limit": "Against measurements of liquid metals on crystals with a gap, this method's works of separation did worse than predicting no change. They are those of ideal, clean faces, and can be many times the measured ones, above all on diamond, SiC and nitrides.", "warnings": ["r²SCAN often makes a magnetic metal's moments too large, as it may CrO₂'s.", "Nothing tests how far the two crystals would react in time, or whether this interface could be grown. Other faces, endings or oxygen contents can give very different values."], "substrate": {"formula": "ZrO2", "space_group": "P2_1/c", "lattice_lengths_A": [5.141, 5.22, 5.318], "face": "(110)", "cells_in_the_ending": 1, "outer_planes_before_relaxing": "ZrO₃, Zr at 0.5 Å, O at 0.8 Å, O at 1.5 Å", "on_the_relaxed_bare_face": "each element's outermost atom lies at a depth of 0.0 Å for O and 0.4 Å for Zr", "hse06_gap_eV": 5.2, "r2scan_rvv10_gap_without_spin_orbit_coupling_eV": 4.13, "spin_orbit_coupling_included": true, "bare_ionisation_energy_eV": 6.92, "bare_electron_affinity_eV": 1.72}, "film": {"formula": "CrO2", "space_group": "P4_2/mnm", "lattice_lengths_A": [4.406, 4.406, 2.914], "face": "(100)", "cells_in_the_ending": 1, "outer_planes_before_relaxing": "O, Cr at 0.9 Å, O at 1.7 Å, O at 2.2 Å", "on_the_relaxed_bare_face": "each element's outermost atom lies at a depth of 0.0 Å for O and 1.0 Å for Cr", "note": "The lattice lengths are the unstrained crystal's, and the bare levels the strained film's.", "bare_work_function_eV": 6.58}, "fit": "3 cells of CrO₂(100) on 1 of ZrO₂(110), with [01-1] along [001], in 38.7 Å² and 114 atoms; the film is strained by +2.8% and −2.3% in the plane and −0.3% along its normal", "values": {"electron_barrier_eV": 3.63, "hole_barrier_eV": 1.57, "work_of_separation_J_per_m2": 1.02, "shortest_distance_across_A": 1.82, "interface_dipole_eV": 1.24}, "standard_errors": {}, "definitions": {"electron_barrier_eV": "The substrate's conduction edge less the Fermi level.", "hole_barrier_eV": "The Fermi level less the substrate's valence edge.", "work_of_separation_J_per_m2": "The energy to part the interface into two relaxed slabs, with the film still strained.", "shortest_distance_across_A": "The shortest distance between an atom of the substrate and one of the film.", "interface_dipole_eV": "How far joining raises the film's levels against the substrate's, from where a common vacuum level puts them."}, "search": ["the learned potential PET-MAD, with D3's dispersion, relaxed 32 placings, and has a work of separation of 0.81 J/m² for this one", "ZrO₂ ends, before relaxing and in one cell of its face, in ZrO₃, Zr at 0.5 Å, O at 0.8 Å, O at 1.5 Å", "CrO₂ ends, before relaxing and in one cell of its face, in O, Cr at 0.9 Å, O at 1.7 Å, O at 2.2 Å", "the potential has no spin, and was given V in place of Cr", "in the search, magnetic CrO₂ kept its bulk's structure throughout"], "other_endings": [], "bonding": "shortest distance across 1.82 Å (Cr–O, the film's atom first); contacts within 1.17 times their covalent radii and 0.7 Å of both atoms' shortest: Cr–O 2.6 per nm² at 1.82 Å, O–Zr 5.2 per nm² at 2.15–2.23 Å", "magnetism": ["bulk CrO₂ is ferromagnetic, with 2.3 µB on Cr and 2.0 µB for each formula unit, which came lowest from 7 collinear starts in VASP's r²SCAN before it was relaxed, by 91 meV for each magnetic atom; longer and non-collinear orders weren't tried, and the real crystal's may differ", "in our DFT code's spheres, which differ from VASP's, its magnetic atoms nearest the interface have 1.4 to 1.6 µB on Cr, against 1.5 µB on Cr at the bare face; inside the slab they have 1.8 µB on Cr", "with spins started as in the bulk, the joined cell has 36.0 µB, and its parts 36.0"], "moments_of_the_structures_atoms_bohr_magnetons": [-0.0, -0.0, -0.0, 0.0, 0.0, -0.0, 0.0, -0.0, -0.0, -0.0, 0.0, 0.0, 0.0, 0.0, -0.0, -0.0, -0.0, 0.0, -0.0, 0.0, -0.0, -0.0, 0.0, 0.0, -0.0, -0.0, -0.0, 0.0, 0.0, -0.0, -0.0, 0.0, 0.0, -0.0, -0.0, -0.0, -0.0, -0.0, -0.0, 0.0, 0.0, -0.0, -0.0, 0.0, 0.0, -0.0, -0.0, -0.0, -0.0, -0.0, -0.0, 0.0, 0.0, -0.0, -0.0, 0.0, 0.0, -0.01, -0.04, -0.01, -0.28, 1.92, -0.08, -0.1, 1.85, -0.12, -0.11, 1.84, -0.11, -0.1, 1.84, -0.12, -0.11, 1.83, -0.07, -0.08, 1.65, -0.16, -0.28, 1.92, -0.08, -0.1, 1.85, -0.12, -0.11, 1.85, -0.11, -0.1, 1.83, -0.1, -0.08, 1.75, -0.15, -0.06, 1.45, -0.03, -0.28, 1.92, -0.08, -0.1, 1.85, -0.12, -0.11, 1.85, -0.1, -0.1, 1.87, -0.11, -0.1, 1.94, -0.08, -0.06, 1.59, -0.04], "structure": {"cell_A": [[5.318, 0.0, 0.0], [-0.831, 7.28, 0.0], [0.0, 0.0, 44.8]], "symbols": "O O O Zr Zr O O Zr Zr O O O O O O Zr Zr O O Zr Zr O O O O O O Zr Zr O O Zr Zr O O O O O O Zr Zr O O Zr Zr O O O O O O Zr Zr O O Zr Zr O O O O Cr O O Cr O O Cr O O Cr O O Cr O O Cr O O Cr O O Cr O O Cr O O Cr O O Cr O O Cr O O Cr O O Cr O O Cr O O Cr O O Cr O O Cr O", "substrate_atoms": 60, "positions_from_the_learned_potential_A": [[2.78, 4.17, 6.81], [0.26, 4.27, 6.86], [3.08, 7.17, 6.94], [1.43, 2.59, 7.18], [1.54, 5.93, 7.31], [1.3, 0.49, 7.15], [-0.24, 2.27, 8.3], [4.1, 4.09, 8.44], [4.94, 0.22, 8.59], [2.44, 2.71, 8.83], [0.06, 5.82, 8.9], [2.69, 5.72, 9.02], [3.74, 0.65, 10.36], [1.09, 0.74, 10.44], [4.1, 3.64, 10.53], [1.44, 6.25, 10.68], [2.37, 2.4, 10.88], [1.44, 4.22, 11.12], [-0.31, 5.97, 11.85], [4.96, 0.51, 12.16], [-0.3, 3.96, 12.35], [2.35, 6.59, 12.46], [0.93, 2.19, 12.56], [3.59, 2.24, 12.62], [3.73, 4.42, 14.01], [1.07, 4.47, 14.06], [4.96, 0.07, 14.17], [2.3, 2.69, 14.28], [2.35, 6.15, 14.47], [2.3, 0.69, 14.78], [0.53, 2.43, 15.49], [-0.36, 4.26, 15.79], [0.53, 0.43, 15.99], [3.18, 3.06, 16.09], [0.93, 5.93, 16.2], [3.59, 5.98, 16.26], [4.56, 0.88, 17.65], [1.9, 0.94, 17.7], [-0.36, 3.81, 17.81], [2.3, 6.44, 17.92], [3.19, 2.61, 18.11], [2.3, 4.44, 18.42], [0.53, 6.18, 19.1], [0.46, 0.72, 19.4], [0.55, 4.16, 19.62], [3.17, 6.81, 19.75], [1.75, 2.36, 19.82], [4.41, 2.49, 19.91], [4.61, 4.72, 21.24], [1.9, 4.53, 21.29], [0.47, 0.35, 21.42], [3.17, 2.94, 21.64], [3.22, 6.32, 21.81], [3.17, 0.94, 22.1], [1.33, 2.6, 23.15], [0.39, 4.45, 23.07], [1.4, 0.53, 23.13], [3.86, 3.66, 23.34], [1.65, 6.07, 23.11], [4.46, 6.41, 23.62], [-0.5, 6.89, 37.99], [1.83, 0.34, 37.12], [1.0, 5.93, 36.26], [0.67, 1.08, 35.79], [4.49, 0.34, 34.93], [2.15, 6.89, 34.06], [-0.5, 6.89, 33.6], [1.83, 0.34, 32.73], [1.0, 5.93, 31.86], [0.67, 1.08, 31.4], [4.49, 0.34, 30.53], [2.15, 6.89, 29.67], [-0.5, 6.89, 29.21], [1.83, 0.34, 28.34], [1.0, 5.93, 27.47], [0.67, 1.08, 27.01], [4.49, 0.34, 26.14], [2.15, 6.89, 25.28], [1.82, 2.04, 37.99], [3.32, 2.77, 37.12], [3.33, 1.08, 36.26], [2.17, 3.51, 35.79], [0.67, 2.77, 34.93], [4.48, 2.04, 34.06], [1.82, 2.04, 33.6], [3.32, 2.77, 32.73], [3.33, 1.08, 31.86], [2.17, 3.51, 31.4], [0.67, 2.77, 30.53], [4.48, 2.04, 29.67], [1.82, 2.04, 29.21], [3.32, 2.77, 28.34], [3.33, 1.08, 27.47], [2.17, 3.51, 27.01], [0.67, 2.77, 26.14], [4.48, 2.04, 25.28], [3.32, 4.46, 37.99], [-0.5, 5.2, 37.12], [4.83, 3.51, 36.26], [3.66, 5.93, 35.79], [2.16, 5.2, 34.93], [0.66, 4.46, 34.06], [3.32, 4.46, 33.6], [-0.5, 5.2, 32.73], [4.83, 3.51, 31.86], [3.66, 5.93, 31.4], [2.16, 5.2, 30.53], [0.66, 4.46, 29.67], [3.32, 4.46, 29.21], [-0.5, 5.2, 28.34], [4.83, 3.51, 27.47], [3.66, 5.93, 27.01], [2.16, 5.2, 26.14], [0.66, 4.46, 25.28]], "relaxed_positions_A": [[2.78, 4.17, 6.81], [0.26, 4.27, 6.86], [3.08, 7.17, 6.94], [1.43, 2.59, 7.18], [1.54, 5.93, 7.31], [1.3, 0.49, 7.15], [-0.24, 2.27, 8.3], [4.1, 4.09, 8.44], [4.94, 0.22, 8.59], [2.44, 2.71, 8.83], [0.06, 5.82, 8.9], [2.69, 5.72, 9.02], [3.74, 0.65, 10.36], [1.09, 0.74, 10.44], [4.1, 3.64, 10.53], [1.44, 6.25, 10.68], [2.37, 2.4, 10.88], [1.44, 4.22, 11.12], [-0.31, 5.97, 11.85], [4.96, 0.51, 12.16], [-0.3, 3.96, 12.35], [2.35, 6.59, 12.46], [0.93, 2.19, 12.56], [3.59, 2.24, 12.62], [3.73, 4.42, 14.01], [1.07, 4.47, 14.06], [4.96, 0.07, 14.17], [2.3, 2.69, 14.28], [2.35, 6.15, 14.47], [2.3, 0.69, 14.78], [0.53, 2.43, 15.49], [-0.36, 4.26, 15.79], [0.53, 0.43, 15.99], [3.18, 3.06, 16.09], [0.93, 5.93, 16.2], [3.59, 5.98, 16.26], [4.56, 0.88, 17.65], [1.9, 0.94, 17.7], [-0.36, 3.81, 17.81], [2.3, 6.44, 17.92], [3.19, 2.61, 18.11], [2.3, 4.44, 18.42], [0.49, 6.18, 19.09], [0.48, 0.74, 19.42], [0.55, 4.16, 19.63], [3.1, 6.87, 19.77], [1.77, 2.35, 19.81], [4.44, 2.47, 19.92], [4.62, 4.73, 21.27], [1.97, 4.61, 21.21], [0.48, 0.21, 21.47], [3.21, 2.95, 21.63], [3.16, 6.31, 21.71], [3.26, 0.96, 22.2], [1.35, 2.62, 22.68], [0.46, 4.39, 23.09], [1.42, 0.6, 23.14], [3.94, 3.6, 23.38], [1.67, 6.09, 23.12], [4.67, 6.31, 24.01], [-0.29, 6.39, 37.82], [2.04, -0.16, 36.95], [1.22, 5.43, 36.08], [0.88, 0.57, 35.62], [4.7, -0.16, 34.75], [2.37, 6.39, 33.89], [-0.29, 6.39, 33.42], [2.04, -0.16, 32.56], [1.22, 5.43, 31.69], [0.88, 0.57, 31.23], [4.69, -0.17, 30.37], [2.35, 6.39, 29.52], [-0.32, 6.38, 29.01], [2.07, -0.13, 28.18], [1.29, 5.41, 27.37], [0.97, 0.51, 26.77], [4.94, -0.31, 25.61], [2.43, 6.54, 25.34], [2.03, 1.53, 37.82], [3.54, 2.27, 36.95], [3.54, 0.57, 36.08], [2.38, 3.0, 35.62], [0.88, 2.27, 34.75], [4.69, 1.53, 33.89], [2.03, 1.53, 33.42], [3.54, 2.27, 32.56], [3.54, 0.57, 31.69], [2.38, 3.0, 31.23], [0.87, 2.27, 30.39], [4.69, 1.53, 29.52], [2.02, 1.54, 29.03], [3.55, 2.2, 28.19], [3.6, 0.59, 27.38], [2.48, 2.92, 26.73], [0.88, 2.33, 26.14], [5.47, 1.41, 24.78], [3.53, 3.96, 37.82], [-0.29, 4.69, 36.95], [5.04, 3.0, 36.08], [3.88, 5.43, 35.62], [2.37, 4.69, 34.75], [0.87, 3.96, 33.89], [3.53, 3.96, 33.42], [-0.29, 4.69, 32.56], [5.04, 3.0, 31.69], [3.88, 5.43, 31.23], [2.37, 4.69, 30.36], [0.84, 3.96, 29.51], [3.5, 3.96, 28.99], [-0.3, 4.69, 28.22], [5.08, 2.95, 27.28], [4.04, 5.29, 26.62], [2.34, 4.85, 26.11], [1.12, 3.96, 25.09]], "largest_force_eV_per_A": 0.076}, "run_times": ["structure search with the learned potential PET-MAD and D3 (114 atoms): 201 s on 16 vCPUs (AMD EPYC).", "r²SCAN+rVV10 potentials and edges of a bulk crystal in our DFT code (12 atoms): 6 s on 16 vCPUs (AMD EPYC).", "HSE06 band edges of a bulk crystal in our DFT code (12 atoms): 7 s on 16 vCPUs (AMD EPYC).", "r²SCAN+rVV10 relaxation of a slab in our DFT code, 4 runs (54 to 114 atoms): 35 to 1,255 s each on 16 vCPUs (AMD EPYC, Intel Xeon).", "r²SCAN+rVV10 single point of a slab in our DFT code (114 atoms): 411 s on 60 vCPUs (AMD EPYC).", "r²SCAN+rVV10 single point of a slab in our DFT code, 2 runs (54 to 60 atoms): 41 to 156 s each on 16 vCPUs (AMD EPYC)."]}